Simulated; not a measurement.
{"formula": "Cs3CrS3", "space_group": "Cmce", "property": "magnetic ground state among collinear orders", "method": {"name": "r²SCAN+rVV10", "program": "dft", "known_error": "On insulators without a U in our tests, it told rightly whether a magnet has a net moment or is an antiferromagnet in 124 of 135, missed measured ordered moments by 0.4 μB on average, and gave an order to 9 of 22 that really have none. Its competing phases and elements may have used any of our builds. Put on one zero, their energies agreed within 0.13 meV per atom in nine of ten, but about one magnetic run in fifty ended in another state."}, "notes": ["The moments are spins alone, and a site's is that within a sphere whose radius is about 0.4 of its atom's shortest bond.", "A label such as S1 counts that element's sites, in the structure's order.", "Without a U, the gap in r²SCAN+rVV10 of a compound with moments on an open d shell can be several times too narrow."], "caution": "Some of these results are doubtful; see the notes after them.", "values": {"magnetic_order": "ferromagnetic", "kind_of_order_is_decided_in_this_method": false, "net_moment_μB_per_formula_unit": 3.0, "magnetisation_T": 0.15, "site_moments_μB": {"Cr": 2.6, "S1": -0.07}, "list_of_orders": [{"order": "parallel spins", "energy_meV_per_magnetic_atom": 0}, {"order": "spins opposed in none of the Cr–Cr pairs at 3.01 Å, half at 7.58 Å and none at 7.71 Å", "energy_meV_per_magnetic_atom": 0.2}, {"order": "spins opposed in none of the Cr–Cr pairs at 3.01 Å, all at 7.58 Å and none at 7.71 Å", "energy_meV_per_magnetic_atom": 0.3}, {"order": "spins opposed in none of the Cr–Cr pairs at 3.01 Å, none at 7.58 Å and all at 7.71 Å", "energy_meV_per_magnetic_atom": 0.4}, {"order": "spins opposed in all of the Cr–Cr pairs at 3.01 Å, half at 7.58 Å and all at 7.71 Å", "energy_meV_per_magnetic_atom": 83}]}, "structure": {"cell": {"a": 19.669, "b": 7.18, "c": 13.357}, "sites": [["Cs", "8f", 0, 0.1225, 0.1881], ["Cs", "16g", 0.1783, 0.14, 0.8731], ["Cr", "8d", 0.4235, 0, 0], ["S", "8f", 0, 0.2142, 0.4408], ["S", "16g", 0.1449, 0.1289, 0.6173]], "relaxed_in": "r²SCAN+rVV10", "starting_structure": "a guess, made by putting other elements into another crystal's structure, and relaxing or resizing it with learned potentials"}, "ground_state": {"method": "r²SCAN+rVV10", "program": "dft", "energy_above_hull_meV_per_atom": 0}, "notes_on_the_results": {"notes": ["By their coarse meshes of k-points, the list's energies can be several meV off.", "The magnetic order is undecided, since the lowest states are too close to rank with confidence. One of them has opposed spins and no net moment, and the values are for another.", "This is the lowest state found from 17 collinear starts. The list's distances and energies, per Cr, are from rougher runs with fewer k-points, on the structure relaxed from parallel spins. With the full k-points, and relaxed only where that promised a gain, the best other state of short period (spins opposed in none of the pairs at 3.01 Å, all at 7.58 Å and none at 7.71 Å) lies 0.3 meV per Cr higher. An order that turns over less often, as with two layers up and two down, or unevenly, as with one spin in four, lies closer to parallel spins, at +0.2 meV per Cr with the full k-points, but isn't counted as the best other state. In the rougher runs, an opposed order at +1.0 meV per Cr has a gap in r²SCAN+rVV10 that is 0.18 eV wider than parallel spins'. The list leaves out further states, from +0.5 up."]}}